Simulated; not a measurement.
{"property": "how strain changes a point defect's energies", "host": "zinc-blende GaAs", "formula": "GaAs", "defect": "Ag on a site of Ga", "symbol": "Ag_Ga", "method": "Plane-wave PAW DFT, in a supercell of 256 sites with one k-point away from Γ, Gaussian smearing of 0.01 eV and no symmetry, at 0 K and without vibrations, dispersion or spin–orbit coupling. Each charge starts from its own lowest site, structure and spin, which a search of many sites, rebonded shapes and random moves had found in r²SCAN and HSE06, without strain. HSE06 relaxed the atoms to 0.005 eV/Å without strain, and to 0.01 at each strain of the series. DD-r²SCAN and r²SCAN each moved the atoms again, without strain. Each method has its own lattice and elastic constants, and its cutoff's middle is 390 eV in HSE06, 450 eV in DD-r²SCAN and 450 eV in r²SCAN. DD-r²SCAN is a dielectric-dependent global hybrid on r²SCAN, whose 8.6% of exact exchange is the inverse of r²SCAN's optical permittivity. G₀W₀ gives only the slope of the host's gap, on r²SCAN's orbitals and lattice and among 6×6×6 k-points, and warned that its gap or screening isn't converged. Each relaxed cell was searched for lower electronic states, with an open shell's net spin held. A strained one starts from the unstrained structure and magnetic order, so another form may come lower under strain. Dipoles come from the stress less the perfect supercell's, averaged over the defect's own symmetry. Charged formation energies have Kumagai and Oba's correction, with r²SCAN's static permittivity and its slope in the strain. Their dipoles take the band edge's own slope, in place of the program's estimated offset.", "known_error": "Against measurements, and as a share of their mean size, HSE06 missed the volumes of 12 dopants in Si, Ge, GaAs and diamond by 20% on average, the pressure shifts of 16 levels in Si, Ge, GaAs and InP by 19%, and the traceless dipoles of 6 defects in Si and diamond by 26%, with every clear sign right. Most of those levels' shifts are largely the band's own. No other host was checked, and so no oxide or nitride.", "definitions": "Strain and stress are positive in tension. The conventional cell's a lies along x and its b in the plane of x and y, and tensors are listed as xx, yy, zz, yz, xz and xy. The elastic dipole is minus the formation energy's slope in the strain, with the atoms' chemical potentials fixed. The relaxation volume is that energy's slope in the pressure, where 1 Å³ is 6.24 meV/GPa. It's the crystal's change of volume at a fixed number of sites. An atom's listed neighbours are only its nearest, and may leave out bonds that are over about a tenth longer. A charged defect's values depend on where its electrons go, and have the Fermi level tied to the valence band's top unless they name the conduction band. Where a strain splits either edge, dipoles and slopes take its mean, while the series takes the highest valence state and the lowest conduction one. Under biaxial strain the crystal is a film on the named plane with a free face, and under uniaxial stress a bar along the named direction with free sides, both by linear elasticity. Planes or directions that are alike in HSE06 are listed apart where another method tells them apart. They may be alike only by chance. Otherwise that method's state has less symmetry, or a slight distortion was averaged away in HSE06, and then which of them is singled out is arbitrary. Slopes are for the printed orientation under each equivalent plane or direction. The series takes at each sign the one that lowers the energy most, as if the defect could turn. Each charge is oriented and turned by itself, so the difference of two charges' printed slopes needn't be a level's.", "notes": ["In DD-r²SCAN and r²SCAN the dipole of the charge 0 has other axes than in HSE06, so that state has turned or taken another distortion.", "At a biaxial strain of -1% in HSE06, the charge 0 may have changed its form, as its energy is 21 meV lower than the stresses account for.", "At a biaxial strain of +1% in HSE06, the charge 0 may have changed its form, as its energy is 17 meV lower than the stresses account for.", "At a uniaxial strain of +1% in HSE06, the charge 0 may have changed its form, as its energy is 15 meV lower than the stresses account for.", "At a biaxial strain of +1% in HSE06, the charge -1 may have changed its form, as its energy is 20 meV lower than the stresses account for."], "host_crystal": {"space_group": "F-43m", "a_b_c_Å": {"DD-r²SCAN": [5.658, 5.658, 5.658], "r²SCAN": [5.668, 5.668, 5.668]}, "volume_per_atom_Å3": {"DD-r²SCAN": 22.64, "r²SCAN": 22.76}, "bulk_modulus_GPa": {"DD-r²SCAN": 75, "r²SCAN": 72}, "band_gap_eV": {"DD-r²SCAN": 1.4, "r²SCAN": 0.96}, "gap_under_pressure_meV_per_GPa": {"DD-r²SCAN": 113.9, "r²SCAN": 110.7, "G₀W₀": 123.9}}, "states": [{"charge": 0, "net_spin_μB": 2, "elastic_dipole_eV": {"DD-r²SCAN": [3.4, 0.8, 3.4, 0.0, 3.6, 0.0], "r²SCAN": [5.4, 0.8, 0.8, 0.0, 0.0, 0.0]}, "relaxation_volume_Å3": {"DD-r²SCAN": 5.4, "r²SCAN": 5.1}}, {"charge": -1, "net_spin_μB": 1, "elastic_dipole_eV": {"DD-r²SCAN": [2.7, 2.7, 2.7], "r²SCAN": [2.5, 2.5, 2.5, 2.3, -2.3, 2.3]}, "relaxation_volume_Å3": {"DD-r²SCAN": 5.7, "r²SCAN": 5.5}, "relaxation_volume_with_the_Fermi_level_at_the_conduction_band_Å3": {"DD-r²SCAN": -12.5, "r²SCAN": -12.2}}, {"charge": -2, "net_spin_μB": 0, "elastic_dipole_eV": {"DD-r²SCAN": [3.4, 3.4, 3.4, 0.0, 0.0, 0.0], "r²SCAN": [3.2, 3.2, 3.2, 0.0, 0.0, 0.0]}, "relaxation_volume_Å3": {"DD-r²SCAN": 7.3, "r²SCAN": 7.1}, "relaxation_volume_with_the_Fermi_level_at_the_conduction_band_Å3": {"DD-r²SCAN": -29.2, "r²SCAN": -28.4}}], "levels": [{"transition": "(0/-1)", "above_the_valence_band_eV": {"DD-r²SCAN": 0.31, "r²SCAN": 0.2}, "growth_of_its_distance_from_the_valence_band_meV_per_GPa": {"DD-r²SCAN": 2, "r²SCAN": 2}, "growth_of_its_distance_from_the_conduction_band_meV_per_GPa": {"DD-r²SCAN": 112, "r²SCAN": 108}}, {"transition": "(-1/-2)", "above_the_valence_band_eV": {"DD-r²SCAN": 0.59, "r²SCAN": 0.45}, "growth_of_its_distance_from_the_valence_band_meV_per_GPa": {"DD-r²SCAN": 10, "r²SCAN": 10}, "growth_of_its_distance_from_the_conduction_band_meV_per_GPa": {"DD-r²SCAN": 104, "r²SCAN": 101}}], "agreement_of_the_methods": "Each of the defect's volumes and slopes has 3 methods. Of the 22 that aren't close to zero, they differ on the sign of 5 (the biaxial slope for the charge 0 on (1 0 0), the uniaxial slope for the charge 0 on [1 -1 0], the uniaxial slope for the charge 0 on [1 0 -1] and the uniaxial slope for the charge 0 on [0 1 1], among others), and their range is a median 7% of the largest size. They agree on the order of the charges' volumes.", "run_times": ["HSE06 relaxation and search for lower states of the perfect supercell, in the DFT code (256 atoms): 90 s on one H200.", "HSE06 relaxation and search for lower states, in the DFT code, 5 runs (256 atoms): 100 to 296 s each on one H100.", "HSE06 relaxations and searches for lower states under strain of the perfect supercell, in the DFT code, 4 runs (256 atoms): 169 to 311 s each on one H200.", "HSE06 relaxations and searches for lower states under strain, in the DFT code, 3 runs (256 atoms): 753 to 1,139 s each on one H100.", "DD-r²SCAN relaxation and search for lower states of the perfect supercell, in the DFT code (256 atoms): 122 s on one H200.", "DD-r²SCAN relaxation and search for lower states, in the DFT code, 3 runs (256 atoms): 134 to 299 s each on one H100.", "r²SCAN relaxation and search for lower states of the perfect supercell, in the DFT code (256 atoms): 281 s on 32 vCPUs (AMD EPYC).", "r²SCAN relaxation and search for lower states, in the DFT code, 3 runs (256 atoms): 752 to 3,450 s each on 32 vCPUs (AMD EPYC 9755)."]}